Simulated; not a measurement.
{"material": "P2₁/m Ta₂Se₃(10-1) on Ia-3 Lu₂O₃(100)", "family": "metals on semiconductors and insulators", "design": {"substrate": "Lu2O3", "film": "Ta2Se3", "fit": 1}, "method": "One abrupt interface between two stoichiometric slabs in vacuum, at 0 K, with the film strained to the substrate. Indices are on the axes of each space group's standard setting. Each crystal was relaxed beforehand in r²SCAN+rVV10 in VASP. The learned potential PET-MAD ranked its faces and endings, and with D3 chose the arrangement, and but for magnetic metals and some other magnets set the film's thinning and inner displacements and each slab's far face, which DFT holds as they are. r²SCAN+rVV10 in our DFT code (PAW, 480 eV, dipole correction) relaxed up to 6 Å on each side of the interface, and the same atoms of each slab alone, for up to three pairs of endings. The values are those of the pair with the highest work of separation less the cost of its two cuts, which is the potential's less what the bare slabs gain in DFT. Band edges are those of the unstrained bulk crystals in HSE06, plus any spin–orbit shift from r²SCAN in VASP, lined up by the atoms' potentials in each slab's middle, and followed to the interface along any field there.", "check_against_measurements": {"summary": "The barriers were compared with published measurements on 249 pairs, whatever face was measured and with a pair's two barriers related by its measured gap, and were 0.45 eV off for electrons and 0.53 for holes (root mean square), with the largest misses on wide gaps. Their differences between two substrates under one metal beat predicting none, though for electrons only narrowly without the gaps of over 5 eV, but those between two metals on one substrate didn't: they were 0.44 eV off against 0.38, though 70% of those measured at 0.2 eV or more had the right sign. The works were compared with those of 62 pairs, mostly from liquid drops on ceramics or glass and then raised by 28% (the median by which the solid metals' calculated surface energies exceed their liquids' measured surface tensions), and were 0.76 J/m² too high on average, most of all on nitrides, SiC and diamond, and their differences were worse than predicting none (1.04 against 0.54 J/m²). The dipole is unchecked. Where two metals' barriers were calculated to differ by 0.65 eV or more, the measured difference was typically a third of that, so a ranking of metals is the calculation's, and may not hold in real contacts. The 25 electron barriers that were calculated at 0.6 eV or less, with 1.5 eV or more for holes, were 0.5 eV too low on average. About a fifth of the library was added after this comparison: most of its magnets, ordered alloys and semimetals, every crystal of over 24 atoms, and those with Pr, Nd or a noble gas. Eleven electron barriers with those metals, seven of them Cr's, were then 0.77 eV off, or 0.43 without Cr on BN, which was 2.2 eV too low. Three more were stopped unfinished.", "properties": {"electron barrier": {"bar": "missed, with an error in a change of substrate of 0.63 eV, against a bar of 0.40 and 1.31 for predicting no change", "least_change_taken_as_resolved": "0.65 eV"}, "hole barrier": {"bar": "missed, with an error in a change of substrate of 0.80 eV, against a bar of 0.40 and 1.71 for predicting no change", "least_change_taken_as_resolved": "0.8 eV"}}, "failed": {"a barrier's change between two metals on one substrate": "an error of 0.44 eV, against a bar of 0.40 and 0.38 for predicting no change", "work of separation": "an error in a change of 1.04 J/m², against a bar of 0.45 and 0.54 for predicting no change"}}, "warnings": ["The 4f electrons of Lu are held in the core, as for a trivalent atom, by pslibrary's PAW files with an added f projector that was set by agreement with VASP.", "Only those faces of Lu₂O₃ that have small cells were tried, so it may have one of lower energy.", "Nothing tests how far the two crystals would react in time, or whether this interface could be grown. Other faces, endings or oxygen contents can give very different values."], "caution": "Some of these results are doubtful; see the notes after them.", "substrate": {"formula": "Lu2O3", "space_group": "Ia-3", "face": "(100)", "cells_in_the_ending": 1, "outer_planes_before_relaxing": "O₂, Lu₂ at 1.2 Å, Lu₂ at 1.6 Å, O₆ at 2.4 Å (the cut goes through a plane of O₈, and leaves it partly filled, with O₂)", "on_the_relaxed_bare_face": "each element's outermost atom lies at a depth of 0.0 Å for O and 1.1 Å for Lu", "hse06_gap_eV": 5.72, "r2scan_rvv10_gap_without_spin_orbit_coupling_eV": 4.64, "spin_orbit_coupling_included": true, "bare_ionisation_energy_eV": 7.8, "bare_electron_affinity_eV": 2.09}, "film": {"formula": "Ta2Se3", "space_group": "P2_1/m", "face": "(10-1)", "cells_in_the_ending": 1, "outer_planes_before_relaxing": "Se₂, Se at 0.5 Å, Ta at 0.8 Å, Ta₂ at 1.8 Å", "on_the_relaxed_bare_face": "each element's outermost atom lies at a depth of 0.0 Å for Se and 1.0 Å for Ta", "note": "The lattice lengths are the unstrained crystal's, and the bare levels the strained film's.", "bare_work_function_eV": 4.59}, "fit": "3 cells of Ta₂Se₃(10-1) on 1 of Lu₂O₃(100), with [101] along [001], in 104.8 Å² and 220 atoms; the film is strained by +3.3% and −0.1% in the plane and −1.2% along its normal", "values": {"electron_barrier_eV": 1.84, "hole_barrier_eV": 3.88, "work_of_separation_J_per_m2": 1.2, "shortest_distance_across_A": 1.96, "interface_dipole_eV": 0.66}, "standard_errors": {}, "definitions": {"electron_barrier_eV": "The substrate's conduction edge less the Fermi level.", "hole_barrier_eV": "The Fermi level less the substrate's valence edge.", "work_of_separation_J_per_m2": "The energy to part the interface into two relaxed slabs, with the film still strained.", "shortest_distance_across_A": "The shortest distance between an atom of the substrate and one of the film.", "interface_dipole_eV": "How far joining raises the film's levels against the substrate's, from where a common vacuum level puts them."}, "search": ["the learned potential PET-MAD, with D3's dispersion, relaxed 48 placings of 2 pairs of endings, and has a work of separation of 1.29 J/m² for this one", "Lu₂O₃ ends, before relaxing and in one cell of its face, in O₂, Lu₂ at 1.2 Å, Lu₂ at 1.6 Å, O₆ at 2.4 Å (the cut goes through a plane of O₈, and leaves it partly filled, with O₂)", "Ta₂Se₃ ends, before relaxing and in one cell of its face, in Se₂, Se at 0.5 Å, Ta at 0.8 Å, Ta₂ at 1.8 Å"], "other_endings": ["in the same DFT with Lu₂O₃ ending in O, Lu₂ at 1.2 Å, Lu₂ at 1.6 Å, O₇ at 2.4 Å (the cut goes through a plane of O₈, and leaves it partly filled, with O), which ranks 0.21 J/m² behind: electron barrier 3.95 eV, hole barrier 1.76 eV, dipole +0.46 eV and work of separation 1.06 J/m², with a bare ionisation energy of 5.89 eV for Lu₂O₃ and Ta–O nearest across (its joined cell's furthest atom, of O, moved 0.43 Å; less sure, for states deep in a bare slab's gap)"], "bonding": "shortest distance across 1.96 Å (Ta–O, the film's atom first); contacts within 1.17 times their covalent radii and 0.7 Å of both atoms' shortest: Ta–O 1.9 per nm² at 1.96–1.99 Å, Se–Lu 3.8 per nm² at 2.77–3.35 Å", "structure": {"cell_A": [[10.239, 0.0, 0.0], [0.0, 10.239, 0.0], [0.0, 0.0, 48.0]], "symbols": "O O Lu Lu Lu Lu O O O O O O O O O O Lu Lu Lu Lu Lu Lu Lu Lu O O O O O O O O O O O O Lu Lu Lu Lu Lu Lu Lu Lu O O O O O O O O O O O O Lu Lu Lu Lu Lu Lu Lu Lu O O O O O O O O O O O O Lu Lu Lu Lu Lu Lu Lu Lu O O O O O O O O O O O O Lu Lu Lu Lu Lu Lu Lu Lu O O O O O O O O O O O O Lu Lu Lu Lu Lu Lu Lu Lu O O O O O O O O O O O O Lu Lu Lu Lu Lu Lu Lu Lu O O O O O O O O O O Lu Lu Lu Lu O O Se Se Se Ta Ta Ta Ta Se Se Se Se Se Se Ta Ta Ta Ta Se Se Se Se Se Se Ta Ta Ta Ta Se Se Se Se Se Se Ta Ta Ta Ta Se Se Se Se Se Se Ta Ta Ta Ta Se Se Se Se Se Se Ta Ta Ta Ta Se Se Se", "substrate_atoms": 160, "positions_from_the_learned_potential_A": [[8.83, 6.4, 7.29], [6.52, 3.85, 7.3], [5.66, 2.55, 8.53], [9.7, 7.69, 8.53], [2.56, 0.0, 8.92], [7.68, 5.13, 8.44], [1.32, 8.5, 9.32], [9.05, 3.71, 9.59], [6.3, 6.54, 9.59], [3.8, 1.75, 9.32], [8.67, 9.15, 9.6], [6.69, 1.09, 9.61], [6.23, 3.75, 10.14], [1.27, 1.06, 10.1], [9.13, 6.49, 10.13], [3.85, 9.19, 10.1], [7.54, 7.77, 10.83], [7.82, 2.48, 10.83], [2.59, 2.45, 11.02], [2.53, 7.8, 11.02], [5.23, 0.36, 10.94], [9.99, 4.84, 11.06], [10.13, 9.89, 10.94], [5.37, 5.4, 11.06], [9.19, 1.2, 12.02], [3.98, 3.89, 11.98], [6.17, 9.04, 12.02], [1.14, 6.35, 11.97], [3.57, 1.12, 12.3], [1.54, 9.12, 12.3], [6.74, 6.27, 12.38], [8.62, 3.98, 12.39], [3.92, 6.67, 12.27], [6.39, 1.57, 12.45], [8.97, 8.68, 12.45], [1.2, 3.57, 12.27], [2.56, 5.12, 13.16], [7.68, 0.0, 13.23], [9.9, 2.55, 13.55], [0.3, 7.68, 13.54], [5.46, 7.69, 13.55], [4.81, 2.56, 13.54], [7.68, 5.12, 13.94], [2.56, 0.0, 13.9], [6.35, 3.56, 14.68], [3.89, 8.68, 14.68], [1.23, 1.56, 14.68], [9.01, 6.68, 14.68], [6.68, 9.13, 14.8], [8.68, 1.11, 14.8], [3.56, 4.01, 14.8], [1.56, 6.23, 14.8], [1.11, 9.01, 15.14], [6.23, 6.35, 15.14], [4.01, 1.23, 15.14], [9.13, 3.89, 15.14], [2.56, 2.56, 16.14], [2.56, 7.68, 16.14], [7.68, 7.68, 16.14], [7.68, 2.56, 16.14], [0.0, 5.46, 16.14], [5.12, 9.9, 16.14], [5.12, 4.78, 16.14], [0.0, 0.34, 16.14], [4.01, 6.35, 17.13], [9.13, 9.01, 17.13], [1.11, 3.89, 17.13], [6.23, 1.23, 17.13], [8.68, 6.23, 17.47], [6.68, 4.01, 17.47], [1.56, 1.11, 17.47], [3.56, 9.13, 17.47], [9.01, 1.56, 17.59], [1.23, 6.68, 17.59], [3.89, 3.56, 17.59], [6.35, 8.68, 17.59], [7.68, 0.0, 18.36], [2.56, 5.12, 18.36], [4.78, 7.68, 18.7], [5.46, 2.56, 18.7], [0.34, 2.56, 18.7], [9.9, 7.68, 18.7], [2.56, 0.0, 19.03], [7.68, 5.12, 19.03], [1.23, 8.68, 19.8], [9.01, 3.56, 19.8], [6.35, 6.68, 19.8], [3.89, 1.56, 19.8], [1.56, 4.01, 19.92], [3.56, 6.23, 19.92], [8.68, 9.13, 19.92], [6.68, 1.11, 19.92], [6.23, 3.89, 20.26], [1.11, 1.23, 20.26], [9.13, 6.35, 20.26], [4.01, 9.01, 20.26], [7.68, 7.68, 21.25], [7.68, 2.56, 21.25], [2.56, 2.56, 21.25], [2.56, 7.68, 21.25], [5.12, 0.34, 21.25], [0.0, 4.78, 21.25], [0.0, 9.9, 21.25], [5.12, 5.46, 21.25], [9.13, 1.23, 22.25], [4.01, 3.89, 22.25], [6.23, 9.01, 22.25], [1.11, 6.35, 22.25], [3.56, 1.11, 22.58], [1.56, 9.13, 22.58], [6.68, 6.23, 22.58], [8.68, 4.01, 22.58], [3.89, 6.68, 22.71], [6.35, 1.56, 22.71], [9.01, 8.68, 22.71], [1.23, 3.56, 22.71], [2.56, 5.12, 23.43], [7.68, 10.24, 23.48], [9.94, 2.54, 23.83], [0.34, 7.69, 23.83], [5.42, 7.7, 23.83], [4.78, 2.55, 23.83], [7.68, 5.12, 24.21], [2.57, 10.23, 24.16], [6.33, 3.58, 25.12], [3.86, 8.66, 24.99], [1.27, 1.56, 24.95], [9.03, 6.66, 25.12], [6.66, 9.14, 25.09], [8.69, 1.1, 25.07], [3.49, 3.98, 25.0], [1.63, 6.26, 25.01], [1.06, 9.02, 25.38], [6.24, 6.37, 25.41], [4.07, 1.2, 25.38], [9.11, 3.86, 25.41], [2.69, 2.46, 26.52], [2.43, 7.77, 26.56], [7.63, 7.81, 26.38], [7.72, 2.42, 26.37], [0.22, 5.38, 26.28], [5.05, 9.9, 26.49], [4.9, 4.86, 26.29], [0.06, 0.32, 26.45], [4.0, 6.42, 27.46], [8.96, 9.15, 27.34], [1.14, 3.82, 27.42], [6.41, 1.07, 27.35], [1.55, 1.09, 27.77], [3.58, 9.12, 27.84], [9.01, 1.69, 27.98], [1.14, 6.54, 27.73], [3.99, 3.68, 27.72], [6.34, 8.54, 28.0], [7.69, 10.24, 28.57], [2.55, 5.09, 28.63], [4.56, 7.77, 28.98], [0.56, 2.44, 28.92], [2.23, 3.42, 30.02], [2.94, 6.7, 30.02], [8.37, 10.19, 40.56], [1.47, 8.48, 40.71], [4.58, 10.19, 40.28], [6.44, 8.48, 39.79], [9.77, 8.48, 39.03], [2.09, 10.19, 38.89], [5.44, 10.19, 37.77], [7.38, 8.48, 37.46], [0.16, 10.19, 37.26], [3.38, 8.48, 37.17], [5.53, 10.19, 34.84], [8.79, 8.41, 34.83], [1.55, 10.15, 34.53], [3.49, 8.48, 34.23], [6.91, 8.38, 33.13], [9.4, 9.94, 32.98], [2.53, 10.17, 32.21], [4.49, 8.53, 31.82], [7.42, 10.22, 31.4], [0.56, 8.49, 31.34], [8.37, 6.78, 40.56], [1.47, 5.07, 40.71], [4.58, 6.77, 40.28], [6.44, 5.07, 39.79], [9.77, 5.07, 39.03], [2.09, 6.77, 38.89], [5.44, 6.78, 37.77], [7.38, 5.07, 37.46], [0.16, 6.77, 37.26], [3.38, 5.07, 37.17], [5.54, 6.76, 34.85], [8.81, 5.13, 34.75], [1.56, 6.78, 34.4], [3.49, 5.11, 34.2], [6.85, 4.94, 33.11], [9.38, 6.84, 32.92], [2.56, 6.69, 31.95], [4.52, 4.97, 31.84], [7.41, 6.72, 31.26], [0.38, 5.13, 31.35], [8.37, 3.36, 40.56], [1.47, 1.65, 40.71], [4.58, 3.36, 40.28], [6.44, 1.65, 39.79], [9.77, 1.65, 39.03], [2.09, 3.36, 38.89], [5.44, 3.36, 37.77], [7.38, 1.66, 37.46], [0.16, 3.36, 37.26], [3.38, 1.66, 37.17], [5.49, 3.37, 34.88], [8.78, 1.61, 34.63], [1.59, 3.38, 34.42], [3.47, 1.6, 34.22], [6.78, 1.89, 33.11], [9.36, 3.48, 32.98], [2.44, 3.44, 31.96], [4.36, 1.67, 31.76], [7.54, 3.36, 31.18], [0.47, 1.56, 31.57]], "relaxed_positions_A": [[8.83, 6.4, 7.29], [6.52, 3.85, 7.3], [5.66, 2.55, 8.53], [9.7, 7.69, 8.53], [2.56, 0.0, 8.92], [7.68, 5.13, 8.44], [1.32, 8.5, 9.32], [9.05, 3.71, 9.59], [6.3, 6.54, 9.59], [3.8, 1.75, 9.32], [8.67, 9.15, 9.6], [6.69, 1.09, 9.61], [6.23, 3.75, 10.14], [1.27, 1.06, 10.1], [9.13, 6.49, 10.13], [3.85, 9.19, 10.1], [7.54, 7.77, 10.83], [7.82, 2.48, 10.83], [2.59, 2.45, 11.02], [2.53, 7.8, 11.02], [5.23, 0.36, 10.94], [9.99, 4.84, 11.06], [10.13, 9.89, 10.94], [5.37, 5.4, 11.06], [9.19, 1.2, 12.02], [3.98, 3.89, 11.98], [6.17, 9.04, 12.02], [1.14, 6.35, 11.97], [3.57, 1.12, 12.3], [1.54, 9.12, 12.3], [6.74, 6.27, 12.38], [8.62, 3.98, 12.39], [3.92, 6.67, 12.27], [6.39, 1.57, 12.45], [8.97, 8.68, 12.45], [1.2, 3.57, 12.27], [2.56, 5.12, 13.16], [7.68, 0.0, 13.23], [9.9, 2.55, 13.55], [0.3, 7.68, 13.54], [5.46, 7.69, 13.55], [4.81, 2.56, 13.54], [7.68, 5.12, 13.94], [2.56, 0.0, 13.9], [6.35, 3.56, 14.68], [3.89, 8.68, 14.68], [1.23, 1.56, 14.68], [9.01, 6.68, 14.68], [6.68, 9.13, 14.8], [8.68, 1.11, 14.8], [3.56, 4.01, 14.8], [1.56, 6.23, 14.8], [1.11, 9.01, 15.14], [6.23, 6.35, 15.14], [4.01, 1.23, 15.14], [9.13, 3.89, 15.14], [2.56, 2.56, 16.14], [2.56, 7.68, 16.14], [7.68, 7.68, 16.14], [7.68, 2.56, 16.14], [0.0, 5.46, 16.14], [5.12, 9.9, 16.14], [5.12, 4.78, 16.14], [0.0, 0.34, 16.14], [4.01, 6.35, 17.13], [9.13, 9.01, 17.13], [1.11, 3.89, 17.13], [6.23, 1.23, 17.13], [8.68, 6.23, 17.47], [6.68, 4.01, 17.47], [1.56, 1.11, 17.47], [3.56, 9.13, 17.47], [9.01, 1.56, 17.59], [1.23, 6.68, 17.59], [3.89, 3.56, 17.59], [6.35, 8.68, 17.59], [7.68, 0.0, 18.36], [2.56, 5.12, 18.36], [4.78, 7.68, 18.7], [5.46, 2.56, 18.7], [0.34, 2.56, 18.7], [9.9, 7.68, 18.7], [2.56, 0.0, 19.03], [7.68, 5.12, 19.03], [1.23, 8.68, 19.8], [9.01, 3.56, 19.8], [6.35, 6.68, 19.8], [3.89, 1.56, 19.8], [1.56, 4.01, 19.92], [3.56, 6.23, 19.92], [8.68, 9.13, 19.92], [6.68, 1.11, 19.92], [6.23, 3.89, 20.26], [1.11, 1.23, 20.26], [9.13, 6.35, 20.26], [4.01, 9.01, 20.26], [7.68, 7.68, 21.25], [7.68, 2.56, 21.25], [2.56, 2.56, 21.25], [2.56, 7.68, 21.25], [5.12, 0.34, 21.25], [0.0, 4.78, 21.25], [0.0, 9.9, 21.25], [5.12, 5.46, 21.25], [9.13, 1.23, 22.25], [4.01, 3.89, 22.25], [6.23, 9.01, 22.25], [1.11, 6.35, 22.25], [3.56, 1.11, 22.58], [1.56, 9.13, 22.58], [6.68, 6.23, 22.58], [8.68, 4.01, 22.58], [3.89, 6.68, 22.71], [6.35, 1.56, 22.71], [9.01, 8.68, 22.71], [1.23, 3.56, 22.71], [2.56, 5.12, 23.41], [7.68, 10.24, 23.46], [9.92, 2.55, 23.82], [0.35, 7.69, 23.82], [5.43, 7.69, 23.82], [4.77, 2.54, 23.82], [7.68, 5.12, 24.21], [2.56, 10.24, 24.16], [6.32, 3.58, 25.09], [3.87, 8.67, 24.94], [1.25, 1.56, 24.92], [9.03, 6.66, 25.09], [6.67, 9.13, 25.04], [8.68, 1.11, 25.03], [3.5, 3.98, 24.96], [1.63, 6.26, 24.96], [1.08, 9.02, 25.35], [6.25, 6.37, 25.38], [4.05, 1.2, 25.35], [9.1, 3.87, 25.38], [2.67, 2.48, 26.47], [2.45, 7.76, 26.49], [7.62, 7.82, 26.34], [7.72, 2.41, 26.34], [0.22, 5.4, 26.24], [5.06, 9.89, 26.44], [4.89, 4.85, 26.25], [0.05, 0.33, 26.41], [3.99, 6.41, 27.39], [8.94, 9.16, 27.25], [1.14, 3.83, 27.35], [6.42, 1.06, 27.26], [1.53, 1.12, 27.69], [3.58, 9.1, 27.74], [9.03, 1.66, 27.88], [1.16, 6.54, 27.64], [3.95, 3.69, 27.65], [6.32, 8.57, 27.91], [7.69, 10.23, 28.48], [2.54, 5.11, 28.57], [4.54, 7.77, 28.91], [0.55, 2.45, 28.85], [2.21, 3.41, 29.91], [2.92, 6.74, 29.9], [8.35, 10.2, 40.48], [1.46, 8.49, 40.62], [4.57, 10.19, 40.19], [6.43, 8.49, 39.7], [9.76, 8.49, 38.94], [2.08, 10.19, 38.81], [5.43, 10.2, 37.68], [7.37, 8.49, 37.38], [0.15, 10.2, 37.17], [3.37, 8.49, 37.08], [5.54, 10.22, 34.74], [8.77, 8.39, 34.71], [1.61, 10.15, 34.43], [3.54, 8.47, 34.11], [6.95, 8.33, 32.96], [9.49, 9.86, 32.86], [2.53, 10.14, 32.09], [4.55, 8.52, 31.72], [7.49, 10.23, 31.31], [0.62, 8.51, 31.13], [8.35, 6.78, 40.48], [1.46, 5.07, 40.62], [4.57, 6.78, 40.19], [6.43, 5.07, 39.7], [9.76, 5.07, 38.94], [2.08, 6.78, 38.81], [5.43, 6.78, 37.68], [7.37, 5.08, 37.38], [0.15, 6.78, 37.17], [3.37, 5.08, 37.08], [5.57, 6.78, 34.75], [8.79, 5.15, 34.65], [1.58, 6.79, 34.31], [3.52, 5.11, 34.06], [6.88, 4.96, 32.96], [9.43, 6.85, 32.76], [2.59, 6.71, 31.86], [4.55, 4.98, 31.68], [7.49, 6.72, 31.05], [0.41, 5.15, 31.16], [8.35, 3.37, 40.48], [1.46, 1.66, 40.62], [4.57, 3.37, 40.19], [6.43, 1.66, 39.7], [9.76, 1.66, 38.94], [2.08, 3.37, 38.81], [5.43, 3.37, 37.68], [7.37, 1.67, 37.38], [0.15, 3.37, 37.17], [3.37, 1.66, 37.08], [5.51, 3.39, 34.78], [8.79, 1.63, 34.46], [1.58, 3.4, 34.31], [3.51, 1.66, 34.09], [6.76, 1.95, 32.98], [9.39, 3.56, 32.84], [2.45, 3.46, 31.85], [4.38, 1.68, 31.64], [7.59, 3.36, 31.03], [0.49, 1.55, 31.47]], "largest_force_eV_per_A": 0.076}, "notes_on_the_results": {"known_limit": "Against measurements of liquid metals on crystals with a gap, this method's works of separation did worse than predicting no change. They are those of ideal, clean faces, and can be many times the measured ones, above all on diamond, SiC and nitrides. Where our DFT code holds a lanthanide's 4f shell in the core, it uses pslibrary's PAW files with an added f projector. That projector was set by agreement with VASP, so a repeat in VASP isn't wholly independent. ", "warnings": ["Alone, the slab of Lu₂O₃ has states deep in its gap, as a face that isn't fully reconstructed does. Its bare levels, the dipole and the work may therefore be far from a real surface's, and so may the line-up where the crystals hardly bond."]}, "run_times": ["structure search with the learned potential PET-MAD and D3 (220 atoms): 627 s on 16 vCPUs (AMD EPYC).", "r²SCAN+rVV10 potentials and edges of a bulk crystal in our DFT code (40 atoms): 13 s on 16 vCPUs (AMD EPYC).", "HSE06 band edges of a bulk crystal in our DFT code (40 atoms): 102 s on 60 vCPUs (AMD EPYC).", "r²SCAN+rVV10 relaxation of a slab in our DFT code, 7 runs (160 to 220 atoms): 1,118 to 11,770 s each on 16 vCPUs (AMD EPYC).", "r²SCAN+rVV10 single point of a slab in our DFT code, 2 runs (220 atoms): 2,814 to 3,112 s each on 60 vCPUs (Intel Xeon).", "r²SCAN+rVV10 single point of a slab in our DFT code, 2 runs (160 atoms): 1,324 to 1,401 s each on 16 vCPUs (AMD EPYC).", "r²SCAN+rVV10 relaxation of a slab in our DFT code (60 atoms): 111 s on 16 vCPUs (AMD EPYC).", "r²SCAN+rVV10 single point of a slab in our DFT code (60 atoms): 245 s on 16 vCPUs (Intel Xeon)."]}